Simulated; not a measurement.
{"material": "Fm-3m NbN(100) on Pnma Sb₂S₃(100)", "family": "metals on semiconductors and insulators", "design": {"substrate": "Sb2S3", "film": "NbN", "fit": 1}, "method": "One abrupt interface between two stoichiometric slabs in vacuum, at 0 K, with the film strained to the substrate. Indices are on the axes of each space group's standard setting. Each crystal was relaxed beforehand in r²SCAN+rVV10 in VASP. The learned potential PET-MAD ranked its faces and endings, and with D3 chose the arrangement, and but for magnetic metals and some other magnets set the film's thinning and inner displacements and each slab's far face, which DFT holds as they are. r²SCAN+rVV10 in our DFT code (PAW, 480 eV, dipole correction) relaxed up to 6 Å on each side of the interface, and the same atoms of each slab alone, for up to three pairs of endings. The values are those of the pair with the highest work of separation less the cost of its two cuts, which is the potential's less what the bare slabs gain in DFT. Band edges are those of the unstrained bulk crystals in HSE06, plus any spin–orbit shift from r²SCAN in VASP, lined up by the atoms' potentials in each slab's middle, and followed to the interface along any field there.", "check_against_measurements": {"summary": "The barriers were compared with published measurements on 249 pairs, whatever face was measured and with a pair's two barriers related by its measured gap, and were 0.45 eV off for electrons and 0.53 for holes (root mean square), with the largest misses on wide gaps. Their differences between two substrates under one metal beat predicting none, though for electrons only narrowly without the gaps of over 5 eV, but those between two metals on one substrate didn't: they were 0.44 eV off against 0.38, though 70% of those measured at 0.2 eV or more had the right sign. The works were compared with those of 62 pairs, mostly from liquid drops on ceramics or glass and then raised by 28% (the median by which the solid metals' calculated surface energies exceed their liquids' measured surface tensions), and were 0.76 J/m² too high on average, most of all on nitrides, SiC and diamond, and their differences were worse than predicting none (1.04 against 0.54 J/m²). The dipole is unchecked. Where two metals' barriers were calculated to differ by 0.65 eV or more, the measured difference was typically a third of that, so a ranking of metals is the calculation's, and may not hold in real contacts. The 25 electron barriers that were calculated at 0.6 eV or less, with 1.5 eV or more for holes, were 0.5 eV too low on average. About a fifth of the library was added after this comparison: most of its magnets, ordered alloys and semimetals, every crystal of over 24 atoms, and those with Pr, Nd or a noble gas. Eleven electron barriers with those metals, seven of them Cr's, were then 0.77 eV off, or 0.43 without Cr on BN, which was 2.2 eV too low. Three more were stopped unfinished.", "properties": {"electron barrier": {"bar": "missed, with an error in a change of substrate of 0.63 eV, against a bar of 0.40 and 1.31 for predicting no change", "least_change_taken_as_resolved": "0.65 eV"}, "hole barrier": {"bar": "missed, with an error in a change of substrate of 0.80 eV, against a bar of 0.40 and 1.71 for predicting no change", "least_change_taken_as_resolved": "0.8 eV"}}, "failed": {"a barrier's change between two metals on one substrate": "an error of 0.44 eV, against a bar of 0.40 and 0.38 for predicting no change", "work of separation": "an error in a change of 1.04 J/m², against a bar of 0.45 and 0.54 for predicting no change"}}, "known_limit": "Against measurements of liquid metals on crystals with a gap, this method's works of separation did worse than predicting no change. They are those of ideal, clean faces, and can be many times the measured ones, above all on diamond, SiC and nitrides.", "warnings": ["Nothing tests how far the two crystals would react in time, or whether this interface could be grown. Other faces, endings or oxygen contents can give very different values."], "caution": "Some of these results are doubtful; see the notes after them.", "substrate": {"formula": "Sb2S3", "space_group": "Pnma", "lattice_lengths_A": [11.443, 3.839, 11.22], "face": "(100)", "cells_in_the_ending": 1, "outer_planes_before_relaxing": "S, SbS at 0.8 Å, SbS at 1.9 Å, SbS at 2.8 Å", "on_the_relaxed_bare_face": "each element's outermost atom lies at a depth of 0.0 Å for S and 0.7 Å for Sb", "hse06_gap_eV": 1.78, "r2scan_rvv10_gap_without_spin_orbit_coupling_eV": 1.47, "spin_orbit_coupling_included": true, "bare_ionisation_energy_eV": 5.79, "bare_electron_affinity_eV": 4.0}, "film": {"formula": "NbN", "space_group": "Fm-3m", "lattice_lengths_A": [4.404, 4.404, 4.404], "face": "(100)", "cells_in_the_ending": 1, "outer_planes_before_relaxing": "NbN, NbN at 2.2 Å", "on_the_relaxed_bare_face": "each element's outermost atom lies at a depth of 0.0 Å for N and 0.4 Å for Nb", "note": "The lattice lengths are the unstrained crystal's, and the bare levels the strained film's.", "bare_work_function_eV": 2.98}, "fit": "13 cells of NbN(100) on 3 of Sb₂S₃(100), with [05-1] along [001], in 129.2 Å² and 276 atoms; the film is strained by +2.6% and −0.1% in the plane and −0.2% along its normal", "values": {"electron_barrier_eV": 0.15, "hole_barrier_eV": 1.64, "work_of_separation_J_per_m2": 1.01, "shortest_distance_across_A": 2.5, "interface_dipole_eV": -1.17}, "standard_errors": {"electron_barrier_eV": 0.2, "hole_barrier_eV": 0.2, "interface_dipole_eV": 0.2}, "definitions": {"electron_barrier_eV": "The substrate's conduction edge less the Fermi level.", "hole_barrier_eV": "The Fermi level less the substrate's valence edge.", "work_of_separation_J_per_m2": "The energy to part the interface into two relaxed slabs, with the film still strained.", "shortest_distance_across_A": "The shortest distance between an atom of the substrate and one of the film.", "interface_dipole_eV": "How far joining raises the film's levels against the substrate's, from where a common vacuum level puts them.", "standard_errors": "Rough allowances for tied endings, a field in a slab, charge in r²SCAN's bands or a semimetal's gap on the k-mesh. They aren't statistical, and leave out the method's own error."}, "search": ["the learned potential PET-MAD, with D3's dispersion, relaxed 32 placings, and has a work of separation of 0.94 J/m² for this one", "Sb₂S₃ ends, before relaxing and in one cell of its face, in S, SbS at 0.8 Å, SbS at 1.9 Å, SbS at 2.8 Å", "NbN ends, before relaxing and in one cell of its face, in NbN, NbN at 2.2 Å"], "other_endings": [], "bonding": "shortest distance across 2.50 Å (Nb–S, the film's atom first); contacts within 1.17 times their covalent radii and 0.7 Å of both atoms' shortest: Nb–S 5.4 per nm² at 2.50–2.84 Å, Nb–Sb 2.3 per nm² at 3.12–3.37 Å", "structure": {"cell_A": [[0.0, 11.22, 0.0], [-11.517, 0.0, 0.0], [0.0, 0.0, 48.0]], "symbols": "S Sb S S Sb Sb S S Sb S S Sb S S Sb Sb S S Sb S S Sb S S Sb Sb S S Sb S S Sb S S Sb Sb S S Sb S S Sb S S Sb Sb S S Sb S S Sb S S Sb Sb S S Sb S S Sb S S Sb Sb S S Sb S S Sb S S Sb Sb S S Sb S S Sb S S Sb Sb S S Sb S S Sb S S Sb Sb S S Sb S S Sb S S Sb Sb S S Sb S S Sb S S Sb Sb S S Sb S Nb N Nb N Nb N Nb N Nb N Nb N Nb N Nb N Nb N Nb N Nb N Nb N Nb N Nb N Nb N Nb N Nb N Nb N Nb N Nb N Nb N Nb N Nb N Nb N Nb N Nb N Nb N Nb N Nb N Nb N Nb N Nb N Nb N Nb N Nb N Nb N Nb N Nb N Nb N Nb N Nb N Nb N Nb N Nb N Nb N Nb N Nb N Nb N Nb N Nb N Nb N Nb N Nb N Nb N Nb N Nb N Nb N Nb N Nb N Nb N Nb N Nb N Nb N Nb N Nb N Nb N Nb N Nb N Nb N Nb N Nb N Nb N Nb N Nb N Nb N Nb N Nb N Nb N", "substrate_atoms": 120, "positions_from_the_learned_potential_A": [[-6.73, 2.08, 6.51], [-4.81, 0.43, 7.2], [-4.81, 4.95, 7.25], [-6.72, 9.77, 8.32], [-6.73, 3.83, 8.44], [-4.8, 7.6, 9.19], [-4.8, 1.31, 9.47], [-6.72, 6.25, 10.22], [-6.73, 10.8, 10.56], [-4.8, 9.02, 11.24], [-6.72, 3.47, 12.24], [-4.8, 5.22, 12.89], [-4.8, 0.68, 13.16], [-6.72, 6.98, 14.01], [-6.72, 1.95, 14.26], [-4.8, 9.27, 14.91], [-4.8, 4.24, 15.16], [-6.72, 10.54, 16.0], [-6.72, 6.0, 16.28], [-4.8, 7.75, 16.93], [-6.72, 2.14, 17.96], [-4.8, 0.39, 18.61], [-4.8, 4.93, 18.88], [-6.72, 9.85, 19.73], [-6.72, 3.66, 19.98], [-4.8, 7.56, 20.63], [-4.8, 1.37, 20.88], [-6.72, 6.29, 21.73], [-6.72, 10.83, 22.0], [-4.8, 9.08, 22.65], [-6.73, 3.36, 23.56], [-4.78, 5.19, 24.15], [-4.81, 0.72, 24.71], [-6.75, 6.67, 25.2], [-6.76, 2.16, 25.7], [-5.19, 9.77, 26.07], [-4.8, 4.1, 26.5], [-6.64, 10.98, 27.79], [-6.78, 5.79, 27.52], [-4.92, 7.4, 28.04], [-2.89, 2.08, 6.51], [-0.97, 0.43, 7.2], [-0.97, 4.95, 7.25], [-2.88, 9.77, 8.32], [-2.89, 3.83, 8.44], [-0.96, 7.6, 9.19], [-0.96, 1.31, 9.47], [-2.88, 6.25, 10.22], [-2.89, 10.8, 10.56], [-0.97, 9.02, 11.24], [-2.88, 3.47, 12.24], [-0.96, 5.22, 12.89], [-0.96, 0.68, 13.16], [-2.88, 6.98, 14.01], [-2.88, 1.95, 14.26], [-0.96, 9.27, 14.91], [-0.96, 4.24, 15.16], [-2.88, 10.54, 16.0], [-2.88, 6.0, 16.28], [-0.96, 7.75, 16.93], [-2.88, 2.14, 17.96], [-0.96, 0.39, 18.61], [-0.96, 4.93, 18.88], [-2.88, 9.85, 19.73], [-2.88, 3.66, 19.98], [-0.96, 7.56, 20.63], [-0.96, 1.37, 20.88], [-2.88, 6.29, 21.73], [-2.88, 10.83, 22.0], [-0.96, 9.08, 22.65], [-2.82, 3.32, 23.7], [-0.96, 5.19, 24.23], [-0.97, 0.63, 24.82], [-2.91, 6.77, 25.3], [-2.85, 2.05, 25.82], [-1.08, 9.82, 26.6], [-0.87, 4.19, 26.62], [-2.75, 10.89, 28.08], [-2.96, 5.79, 27.57], [-1.06, 7.53, 28.07], [-10.57, 2.08, 6.51], [-8.65, 0.43, 7.2], [-8.65, 4.95, 7.25], [-10.56, 9.77, 8.32], [-10.56, 3.83, 8.44], [-8.64, 7.6, 9.19], [-8.64, 1.31, 9.47], [-10.56, 6.25, 10.22], [-10.57, 10.8, 10.56], [-8.64, 9.02, 11.24], [-10.56, 3.47, 12.24], [-8.64, 5.22, 12.89], [-8.64, 0.68, 13.16], [-10.56, 6.98, 14.01], [-10.56, 1.95, 14.26], [-8.64, 9.27, 14.91], [-8.64, 4.24, 15.16], [-10.56, 10.54, 16.0], [-10.56, 6.0, 16.28], [-8.64, 7.75, 16.93], [-10.56, 2.14, 17.96], [-8.64, 0.39, 18.61], [-8.64, 4.93, 18.88], [-10.56, 9.85, 19.73], [-10.56, 3.66, 19.98], [-8.64, 7.56, 20.63], [-8.64, 1.37, 20.88], [-10.56, 6.29, 21.73], [-10.56, 10.83, 22.0], [-8.64, 9.08, 22.65], [-10.63, 3.29, 23.65], [-8.67, 5.16, 24.11], [-8.6, 0.72, 24.68], [-10.52, 6.93, 25.26], [-10.54, 2.04, 25.79], [-8.11, 9.67, 26.09], [-8.75, 4.13, 26.44], [-10.63, 10.52, 27.85], [-10.53, 6.03, 27.49], [-8.37, 7.78, 28.0], [-4.12, 0.17, 41.22], [-1.9, 0.6, 41.49], [-1.89, 0.6, 39.3], [-4.11, 0.17, 39.13], [-4.12, 0.16, 36.97], [-1.91, 0.59, 36.97], [-2.08, 0.72, 34.8], [-4.3, 0.33, 34.8], [-3.98, 0.31, 32.59], [-1.74, 0.7, 32.6], [-2.04, 0.69, 30.47], [-4.24, 0.33, 30.45], [-5.0, 4.48, 41.22], [-2.79, 4.91, 41.49], [-2.78, 4.92, 39.3], [-4.99, 4.48, 39.13], [-5.01, 4.48, 36.97], [-2.79, 4.91, 36.97], [-2.93, 4.95, 34.87], [-5.03, 4.66, 34.71], [-5.07, 4.64, 32.45], [-2.79, 5.06, 32.62], [-2.9, 4.9, 30.54], [-4.98, 4.63, 30.22], [-6.78, 1.89, 41.22], [-4.56, 2.32, 41.49], [-4.55, 2.33, 39.3], [-6.76, 1.89, 39.13], [-6.78, 1.89, 36.97], [-4.56, 2.32, 36.97], [-4.46, 2.53, 34.86], [-6.81, 2.05, 34.79], [-6.83, 1.94, 32.49], [-4.68, 2.44, 32.65], [-4.58, 2.48, 30.56], [-6.79, 2.06, 30.31], [-5.89, 8.8, 41.22], [-3.67, 9.23, 41.49], [-3.66, 9.23, 39.3], [-5.88, 8.8, 39.13], [-5.89, 8.79, 36.97], [-3.68, 9.22, 36.97], [-3.52, 9.48, 34.81], [-5.7, 8.98, 34.81], [-6.06, 8.88, 32.6], [-3.83, 9.37, 32.6], [-3.48, 9.51, 30.5], [-5.89, 8.95, 30.47], [-7.66, 6.21, 41.22], [-5.44, 6.64, 41.49], [-5.44, 6.64, 39.3], [-7.65, 6.21, 39.13], [-7.66, 6.2, 36.97], [-5.45, 6.63, 36.97], [-5.61, 6.79, 34.82], [-7.85, 6.39, 34.82], [-7.47, 6.35, 32.64], [-5.29, 6.82, 32.67], [-5.41, 6.83, 30.52], [-7.65, 6.3, 30.51], [-9.43, 3.62, 41.22], [-7.22, 4.05, 41.49], [-7.21, 4.05, 39.3], [-9.42, 3.62, 39.13], [-9.44, 3.61, 36.97], [-7.22, 4.04, 36.97], [-7.13, 4.31, 34.85], [-9.31, 3.86, 34.79], [-9.57, 3.67, 32.57], [-7.3, 4.13, 32.61], [-7.04, 4.24, 30.52], [-9.42, 3.74, 30.37], [-11.21, 1.03, 41.22], [-8.99, 1.46, 41.49], [-8.98, 1.46, 39.3], [-11.19, 1.03, 39.13], [-11.21, 1.02, 36.97], [-8.99, 1.45, 36.97], [-9.17, 1.65, 34.84], [-11.4, 1.21, 34.78], [-11.09, 1.19, 32.56], [-8.93, 1.56, 32.65], [-9.01, 1.63, 30.55], [-11.23, 1.19, 30.38], [-8.55, 10.52, 41.22], [-6.33, 10.95, 41.49], [-6.32, 10.96, 39.3], [-8.54, 10.52, 39.13], [-8.55, 10.52, 36.97], [-6.34, 10.95, 36.97], [-6.46, 11.02, 34.82], [-8.58, 10.73, 34.73], [-8.45, 10.62, 32.46], [-6.23, 11.07, 32.61], [-6.53, 11.05, 30.44], [-8.6, 10.63, 30.27], [-10.32, 7.93, 41.22], [-8.1, 8.37, 41.49], [-8.09, 8.37, 39.3], [-10.31, 7.94, 39.13], [-10.32, 7.93, 36.97], [-8.11, 8.36, 36.97], [-7.95, 8.59, 34.82], [-10.2, 8.19, 34.83], [-10.43, 7.93, 32.62], [-8.25, 8.44, 32.64], [-8.08, 8.41, 30.49], [-10.31, 8.02, 30.48], [-0.57, 5.35, 41.22], [-9.87, 5.78, 41.49], [-9.87, 5.78, 39.3], [-0.56, 5.35, 39.13], [-0.58, 5.34, 36.97], [-9.88, 5.77, 36.97], [-10.07, 5.95, 34.8], [-0.76, 5.46, 34.79], [-0.45, 5.49, 32.58], [-9.7, 5.87, 32.62], [-10.05, 5.82, 30.56], [-0.66, 5.39, 30.4], [-2.35, 2.76, 41.22], [-0.13, 3.19, 41.49], [-0.12, 3.19, 39.3], [-2.33, 2.76, 39.13], [-2.35, 2.75, 36.97], [-0.13, 3.18, 36.97], [-11.5, 3.39, 34.81], [-2.22, 2.91, 34.76], [-2.48, 2.78, 32.53], [-0.3, 3.29, 32.62], [-0.06, 3.3, 30.56], [-2.35, 2.83, 30.31], [-1.46, 9.66, 41.22], [-10.76, 10.09, 41.49], [-10.75, 10.09, 39.3], [-1.45, 9.66, 39.13], [-1.46, 9.65, 36.97], [-10.76, 10.09, 36.97], [-10.67, 10.37, 34.85], [-1.31, 9.85, 34.81], [-1.58, 9.73, 32.6], [-10.76, 10.19, 32.61], [-10.68, 10.34, 30.43], [-1.34, 9.77, 30.48], [-3.23, 7.07, 41.22], [-1.02, 7.5, 41.49], [-1.01, 7.51, 39.3], [-3.22, 7.07, 39.13], [-3.23, 7.06, 36.97], [-1.02, 7.5, 36.97], [-0.87, 7.65, 34.86], [-3.24, 7.21, 34.85], [-3.15, 7.34, 32.61], [-1.04, 7.61, 32.72], [-0.97, 7.57, 30.56], [-3.19, 7.21, 30.52]], "relaxed_positions_A": [[-6.73, 2.08, 6.51], [-4.81, 0.43, 7.2], [-4.81, 4.95, 7.25], [-6.72, 9.77, 8.32], [-6.73, 3.83, 8.44], [-4.8, 7.6, 9.19], [-4.8, 1.31, 9.47], [-6.72, 6.25, 10.22], [-6.73, 10.8, 10.56], [-4.8, 9.02, 11.24], [-6.72, 3.47, 12.24], [-4.8, 5.22, 12.89], [-4.8, 0.68, 13.16], [-6.72, 6.98, 14.01], [-6.72, 1.95, 14.26], [-4.8, 9.27, 14.91], [-4.8, 4.24, 15.16], [-6.72, 10.54, 16.0], [-6.72, 6.0, 16.28], [-4.8, 7.75, 16.93], [-6.72, 2.14, 17.96], [-4.8, 0.39, 18.61], [-4.8, 4.93, 18.88], [-6.72, 9.85, 19.73], [-6.72, 3.66, 19.98], [-4.8, 7.56, 20.63], [-4.8, 1.37, 20.88], [-6.72, 6.29, 21.73], [-6.72, 10.83, 22.0], [-4.8, 9.08, 22.65], [-6.69, 3.36, 23.55], [-4.76, 5.19, 24.22], [-4.81, 0.66, 24.69], [-6.77, 6.68, 25.23], [-6.79, 2.15, 25.69], [-5.17, 9.77, 26.08], [-4.8, 4.09, 26.53], [-6.62, 10.95, 27.75], [-6.81, 5.84, 27.59], [-4.92, 7.39, 28.12], [-2.89, 2.08, 6.51], [-0.97, 0.43, 7.2], [-0.97, 4.95, 7.25], [-2.88, 9.77, 8.32], [-2.89, 3.83, 8.44], [-0.96, 7.6, 9.19], [-0.96, 1.31, 9.47], [-2.88, 6.25, 10.22], [-2.89, 10.8, 10.56], [-0.97, 9.02, 11.24], [-2.88, 3.47, 12.24], [-0.96, 5.22, 12.89], [-0.96, 0.68, 13.16], [-2.88, 6.98, 14.01], [-2.88, 1.95, 14.26], [-0.96, 9.27, 14.91], [-0.96, 4.24, 15.16], [-2.88, 10.54, 16.0], [-2.88, 6.0, 16.28], [-0.96, 7.75, 16.93], [-2.88, 2.14, 17.96], [-0.96, 0.39, 18.61], [-0.96, 4.93, 18.88], [-2.88, 9.85, 19.73], [-2.88, 3.66, 19.98], [-0.96, 7.56, 20.63], [-0.96, 1.37, 20.88], [-2.88, 6.29, 21.73], [-2.88, 10.83, 22.0], [-0.96, 9.08, 22.65], [-2.83, 3.32, 23.7], [-0.95, 5.15, 24.27], [-0.99, 0.59, 24.77], [-2.9, 6.8, 25.34], [-2.84, 1.99, 25.8], [-1.02, 9.76, 26.67], [-0.85, 4.18, 26.63], [-2.7, 10.85, 28.13], [-2.99, 5.81, 27.6], [-1.03, 7.53, 28.14], [-10.57, 2.08, 6.51], [-8.65, 0.43, 7.2], [-8.65, 4.95, 7.25], [-10.56, 9.77, 8.32], [-10.56, 3.83, 8.44], [-8.64, 7.6, 9.19], [-8.64, 1.31, 9.47], [-10.56, 6.25, 10.22], [-10.57, 10.8, 10.56], [-8.64, 9.02, 11.24], [-10.56, 3.47, 12.24], [-8.64, 5.22, 12.89], [-8.64, 0.68, 13.16], [-10.56, 6.98, 14.01], [-10.56, 1.95, 14.26], [-8.64, 9.27, 14.91], [-8.64, 4.24, 15.16], [-10.56, 10.54, 16.0], [-10.56, 6.0, 16.28], [-8.64, 7.75, 16.93], [-10.56, 2.14, 17.96], [-8.64, 0.39, 18.61], [-8.64, 4.93, 18.88], [-10.56, 9.85, 19.73], [-10.56, 3.66, 19.98], [-8.64, 7.56, 20.63], [-8.64, 1.37, 20.88], [-10.56, 6.29, 21.73], [-10.56, 10.83, 22.0], [-8.64, 9.08, 22.65], [-10.64, 3.29, 23.62], [-8.64, 5.16, 24.15], [-8.6, 0.7, 24.64], [-10.49, 6.92, 25.26], [-10.55, 2.01, 25.74], [-8.13, 9.63, 26.17], [-8.73, 4.06, 26.42], [-10.58, 10.55, 27.88], [-10.57, 6.04, 27.52], [-8.36, 7.83, 28.07], [-4.05, 0.31, 41.31], [-1.83, 0.74, 41.58], [-1.82, 0.75, 39.39], [-4.04, 0.31, 39.21], [-4.05, 0.31, 37.06], [-1.84, 0.74, 37.06], [-1.99, 0.57, 34.93], [-4.19, 0.39, 34.8], [-3.94, 0.33, 32.55], [-1.7, 0.78, 32.7], [-2.05, 0.65, 30.51], [-4.29, 0.39, 30.38], [-4.94, 4.63, 41.31], [-2.72, 5.06, 41.58], [-2.71, 5.06, 39.39], [-4.92, 4.63, 39.21], [-4.94, 4.62, 37.06], [-2.72, 5.05, 37.06], [-2.94, 4.92, 34.94], [-5.04, 4.77, 34.75], [-4.99, 4.69, 32.49], [-2.74, 5.05, 32.7], [-2.8, 4.9, 30.58], [-4.89, 4.6, 30.2], [-6.71, 2.04, 41.31], [-4.49, 2.47, 41.58], [-4.48, 2.47, 39.39], [-6.69, 2.04, 39.21], [-6.71, 2.03, 37.06], [-4.49, 2.46, 37.06], [-4.54, 2.61, 34.94], [-6.76, 1.99, 34.81], [-6.76, 2.02, 32.5], [-4.62, 2.47, 32.67], [-4.58, 2.49, 30.57], [-6.75, 2.07, 30.21], [-5.82, 8.94, 41.31], [-3.6, 9.37, 41.58], [-3.6, 9.38, 39.39], [-5.81, 8.94, 39.21], [-5.82, 8.94, 37.06], [-3.61, 9.37, 37.06], [-3.42, 9.51, 34.87], [-5.64, 9.04, 34.84], [-6.0, 8.88, 32.64], [-3.7, 9.34, 32.68], [-3.52, 9.63, 30.55], [-5.82, 8.95, 30.55], [-7.59, 6.35, 41.31], [-5.38, 6.78, 41.58], [-5.37, 6.79, 39.39], [-7.58, 6.36, 39.21], [-7.59, 6.35, 37.06], [-5.38, 6.78, 37.06], [-5.59, 6.93, 34.95], [-7.74, 6.26, 34.86], [-7.47, 6.47, 32.66], [-5.26, 6.82, 32.78], [-5.32, 6.74, 30.59], [-7.67, 6.33, 30.59], [-9.36, 3.77, 41.31], [-7.15, 4.2, 41.58], [-7.14, 4.2, 39.39], [-9.35, 3.77, 39.21], [-9.37, 3.76, 37.06], [-7.15, 4.19, 37.06], [-7.04, 4.14, 34.95], [-9.3, 3.76, 34.84], [-9.45, 3.65, 32.61], [-7.2, 4.22, 32.64], [-6.99, 4.22, 30.54], [-9.29, 3.75, 30.33], [-11.14, 1.18, 41.31], [-8.92, 1.61, 41.58], [-8.91, 1.61, 39.39], [-11.12, 1.18, 39.21], [-11.14, 1.17, 37.06], [-8.92, 1.6, 37.06], [-9.06, 1.51, 34.95], [-11.31, 1.23, 34.86], [-11.0, 1.28, 32.67], [-8.83, 1.51, 32.7], [-8.93, 1.67, 30.58], [-11.17, 1.19, 30.5], [-8.48, 10.67, 41.31], [-6.26, 11.1, 41.58], [-6.25, 11.1, 39.39], [-8.47, 10.67, 39.21], [-8.48, 10.66, 37.06], [-6.27, 11.09, 37.06], [-6.3, 11.04, 34.95], [-8.41, 10.61, 34.76], [-8.47, 10.56, 32.49], [-6.25, 11.08, 32.63], [-6.48, 11.1, 30.46], [-8.54, 10.72, 30.24], [-10.25, 8.08, 41.31], [-8.03, 8.51, 41.58], [-8.02, 8.51, 39.39], [-10.24, 8.08, 39.21], [-10.25, 8.07, 37.06], [-8.04, 8.51, 37.06], [-7.84, 8.48, 34.93], [-10.14, 8.17, 34.9], [-10.42, 7.96, 32.71], [-8.22, 8.46, 32.75], [-8.08, 8.53, 30.57], [-10.29, 8.04, 30.58], [-0.51, 5.49, 41.31], [-9.81, 5.92, 41.58], [-9.8, 5.93, 39.39], [-0.49, 5.49, 39.21], [-0.51, 5.48, 37.06], [-9.81, 5.92, 37.06], [-10.01, 5.93, 34.92], [-0.69, 5.37, 34.8], [-0.53, 5.6, 32.58], [-9.76, 5.88, 32.71], [-9.99, 5.75, 30.62], [-0.66, 5.39, 30.35], [-2.28, 2.9, 41.31], [-0.06, 3.33, 41.58], [-0.05, 3.34, 39.39], [-2.27, 2.9, 39.21], [-2.28, 2.9, 37.06], [-0.06, 3.33, 37.06], [-11.48, 3.39, 34.92], [-2.27, 2.84, 34.85], [-2.43, 2.8, 32.61], [-0.22, 3.38, 32.67], [0.01, 3.37, 30.61], [-2.29, 2.84, 30.35], [-1.39, 9.81, 41.31], [-10.69, 10.24, 41.58], [-10.68, 10.24, 39.39], [-1.38, 9.81, 39.21], [-1.39, 9.8, 37.06], [-10.7, 10.23, 37.06], [-10.55, 10.41, 34.9], [-1.19, 9.7, 34.93], [-1.52, 9.88, 32.79], [-10.71, 10.23, 32.69], [-10.58, 10.35, 30.52], [-1.34, 9.77, 30.67], [-3.16, 7.22, 41.31], [-0.95, 7.65, 41.58], [-0.94, 7.65, 39.39], [-3.15, 7.22, 39.21], [-3.17, 7.21, 37.06], [-0.95, 7.64, 37.06], [-0.76, 7.49, 34.98], [-3.15, 7.23, 34.94], [-3.06, 7.21, 32.67], [-1.02, 7.76, 32.82], [-0.93, 7.53, 30.63], [-3.16, 7.24, 30.59]], "largest_force_eV_per_A": 0.074}, "notes_on_the_results": {"warnings": ["The Fermi level has reached r²SCAN's own conduction band, whose carriers hold it back, so the barriers are less sure. The edges are read just behind the relaxed atoms.", "The crystals have begun to react or mix, and the values include that. These atoms have lost at least half of their shortest bonds to their own crystal, and are bonded to the other: 1 S of Sb₂S₃ (from Sb to Nb)."]}, "run_times": ["structure search with the learned potential PET-MAD and D3 (276 atoms): 971 s on 16 vCPUs (AMD EPYC).", "r²SCAN+rVV10 potentials and edges of a bulk crystal in our DFT code (20 atoms): 6 s on 16 vCPUs (AMD EPYC).", "HSE06 band edges of a bulk crystal in our DFT code (20 atoms): 18 s on 16 vCPUs (AMD EPYC).", "r²SCAN+rVV10 relaxation of a slab in our DFT code, 6 runs (120 to 276 atoms): 111 to 4,102 s each on 16 vCPUs (AMD EPYC, Intel Xeon).", "r²SCAN+rVV10 single point of a slab in our DFT code (276 atoms): 491 s on 60 vCPUs (AMD EPYC).", "r²SCAN+rVV10 single point of a slab in our DFT code, 2 runs (120 to 156 atoms): 207 to 316 s each on 16 vCPUs (AMD EPYC, Intel Xeon)."]}